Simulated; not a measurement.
{"material": "Pm-3m TiTc(110) on P-4m2 InGaSb₂(100) [zincblende (110)]", "family": "metals on semiconductors and insulators", "design": {"substrate": "InGaSb2", "film": "TiTc", "fit": 1}, "method": "One abrupt interface between two stoichiometric slabs in vacuum, at 0 K, with the film strained to the substrate. Indices are on the axes of each space group's standard setting. Each crystal was relaxed beforehand in r²SCAN+rVV10 in VASP. The learned potential PET-MAD ranked its faces and endings, and with D3 chose the arrangement, and but for magnetic metals and some other magnets set the film's thinning and inner displacements and each slab's far face, which DFT holds as they are. r²SCAN+rVV10 in our DFT code (PAW, 480 eV, dipole correction) relaxed up to 6 Å on each side of the interface, and the same atoms of each slab alone, for up to three pairs of endings. The values are those of the pair with the highest work of separation less the cost of its two cuts, which is the potential's less what the bare slabs gain in DFT. Band edges are those of the unstrained bulk crystals in HSE06, plus any spin–orbit shift from r²SCAN in VASP, lined up by the atoms' potentials in each slab's middle, and followed to the interface along any field there.", "check_against_measurements": {"summary": "The barriers were compared with published measurements on 249 pairs, whatever face was measured and with a pair's two barriers related by its measured gap, and were 0.45 eV off for electrons and 0.53 for holes (root mean square), with the largest misses on wide gaps. Their differences between two substrates under one metal beat predicting none, though for electrons only narrowly without the gaps of over 5 eV, but those between two metals on one substrate didn't: they were 0.44 eV off against 0.38, though 70% of those measured at 0.2 eV or more had the right sign. The works were compared with those of 62 pairs, mostly from liquid drops on ceramics or glass and then raised by 28% (the median by which the solid metals' calculated surface energies exceed their liquids' measured surface tensions), and were 0.76 J/m² too high on average, most of all on nitrides, SiC and diamond, and their differences were worse than predicting none (1.04 against 0.54 J/m²). The dipole is unchecked. Where two metals' barriers were calculated to differ by 0.65 eV or more, the measured difference was typically a third of that, so a ranking of metals is the calculation's, and may not hold in real contacts. The 25 electron barriers that were calculated at 0.6 eV or less, with 1.5 eV or more for holes, were 0.5 eV too low on average. About a fifth of the library was added after this comparison: most of its magnets, ordered alloys and semimetals, every crystal of over 24 atoms, and those with Pr, Nd or a noble gas. Eleven electron barriers with those metals, seven of them Cr's, were then 0.77 eV off, or 0.43 without Cr on BN, which was 2.2 eV too low. Three more were stopped unfinished.", "properties": {"electron barrier": {"bar": "missed, with an error in a change of substrate of 0.63 eV, against a bar of 0.40 and 1.31 for predicting no change", "least_change_taken_as_resolved": "0.65 eV"}, "hole barrier": {"bar": "missed, with an error in a change of substrate of 0.80 eV, against a bar of 0.40 and 1.71 for predicting no change", "least_change_taken_as_resolved": "0.8 eV"}}, "failed": {"a barrier's change between two metals on one substrate": "an error of 0.44 eV, against a bar of 0.40 and 0.38 for predicting no change", "work of separation": "an error in a change of 1.04 J/m², against a bar of 0.45 and 0.54 for predicting no change"}}, "known_limit": "Against measurements of liquid metals on crystals with a gap, this method's works of separation did worse than predicting no change. They are those of ideal, clean faces, and can be many times the measured ones, above all on diamond, SiC and nitrides.", "warnings": ["Under this face, InGaSb₂'s ordered cell has planes with unlike shares of In and Ga, where a random alloy's are alike. So its bare levels and the values belong to this ordering and ending, and needn't be the alloy's.", "InGaSb₂ is a small ordered cell, which stands for a crystal whose mixed atoms are usually disordered. Its gap and band edges may differ from a random one's by a few tenths of an eV.", "Nothing tests how far the two crystals would react in time, or whether this interface could be grown. Other faces, endings or oxygen contents can give very different values."], "caution": "Some of these results are doubtful; see the notes after them.", "substrate": {"formula": "InGaSb2", "space_group": "P-4m2", "lattice_lengths_A": [4.445, 4.445, 6.388], "face": "(100)", "cells_in_the_ending": 1, "outer_planes_before_relaxing": "GaSb, InSb at 2.2 Å", "on_the_relaxed_bare_face": "each element's outermost atom lies at a depth of 0.0 Å for Sb, 0.9 Å for Ga and 2.4 Å for In", "hse06_gap_eV": 0.11, "r2scan_rvv10_gap_without_spin_orbit_coupling_eV": 0.06, "spin_orbit_coupling_included": true, "bare_ionisation_energy_eV": 4.59, "bare_electron_affinity_eV": 4.47}, "film": {"formula": "TiTc", "space_group": "Pm-3m", "lattice_lengths_A": [3.088, 3.088, 3.088], "face": "(110)", "cells_in_the_ending": 1, "outer_planes_before_relaxing": "TiTc, TiTc at 2.2 Å", "on_the_relaxed_bare_face": "each element's outermost atom lies at a depth of 0.0 Å for Tc and 0.1 Å for Ti", "note": "The lattice lengths are the unstrained crystal's, and the bare levels the strained film's.", "bare_work_function_eV": 4.57}, "fit": "2 cells of TiTc(110) on 1 of InGaSb₂(100), with [1-10] along [010], in 28.4 Å² and 44 atoms; the film is strained by +3.4% and +1.8% in the plane and −2.5% along its normal", "values": {"electron_barrier_eV": -0.07, "hole_barrier_eV": 0.18, "work_of_separation_J_per_m2": 2.62, "shortest_distance_across_A": 2.51, "interface_dipole_eV": 0.17}, "standard_errors": {"electron_barrier_eV": 0.2, "hole_barrier_eV": 0.2, "interface_dipole_eV": 0.2}, "definitions": {"electron_barrier_eV": "The substrate's conduction edge less the Fermi level.", "hole_barrier_eV": "The Fermi level less the substrate's valence edge.", "work_of_separation_J_per_m2": "The energy to part the interface into two relaxed slabs, with the film still strained.", "shortest_distance_across_A": "The shortest distance between an atom of the substrate and one of the film.", "interface_dipole_eV": "How far joining raises the film's levels against the substrate's, from where a common vacuum level puts them.", "standard_errors": "Rough allowances for tied endings, a field in a slab, charge in r²SCAN's bands or a semimetal's gap on the k-mesh. They aren't statistical, and leave out the method's own error."}, "search": ["the learned potential PET-MAD, with D3's dispersion, relaxed 32 placings of 2 pairs of endings, and has a work of separation of 2.58 J/m² for this one", "InGaSb₂ ends, before relaxing and in one cell of its face, in GaSb, InSb at 2.2 Å", "TiTc ends, before relaxing and in one cell of its face, in TiTc, TiTc at 2.2 Å", "InGaSb₂'s indices are on its ordered cell's axes, and its (100) is the (110) face of its parent zincblende"], "other_endings": ["in the same DFT with InGaSb₂ ending in InSb, GaSb at 2.2 Å, which ranks 0.16 J/m² behind: electron barrier −0.23 eV, hole barrier 0.34 eV, dipole +0.48 eV and work of separation 2.46 J/m², with a bare ionisation energy of 4.44 eV for InGaSb₂ and Tc–Sb nearest across (its joined cell's furthest atom, of Sb, moved 0.31 Å; less sure, for charge in r²SCAN's own bands and a negative barrier)"], "bonding": "shortest distance across 2.51 Å (Tc–Ga, the film's atom first); contacts within 1.17 times their covalent radii and 0.7 Å of both atoms' shortest: Tc–Ga 7.0 per nm² at 2.51–2.61 Å, Ti–Sb 7.0 per nm² at 2.74–2.82 Å, Ti–Ga 7.0 per nm² at 2.99–3.00 Å, Tc–Sb 7.0 per nm² at 3.01 Å", "structure": {"cell_A": [[4.445, 0.0, 0.0], [0.0, 6.388, 0.0], [0.0, 0.0, 46.08]], "symbols": "In Sb Ga Sb In Sb Ga Sb In Sb Ga Sb In Sb Ga Sb In Sb Ga Sb Ti Tc Ti Tc Ti Tc Ti Tc Ti Tc Ti Tc Ti Tc Ti Tc Ti Tc Ti Tc Ti Tc Ti Tc", "substrate_atoms": 20, "positions_from_the_learned_potential_A": [[4.44, 5.94, 7.34], [2.22, 4.46, 6.59], [2.23, 3.25, 8.97], [0.0, 1.75, 9.03], [0.0, 0.0, 11.25], [2.22, 4.68, 11.25], [2.22, 3.19, 13.47], [0.0, 1.71, 13.47], [0.0, 0.0, 15.69], [2.22, 4.68, 15.69], [2.22, 3.19, 17.91], [0.0, 1.71, 17.91], [0.0, 0.0, 20.14], [2.22, 4.68, 20.14], [2.22, 3.19, 22.35], [4.44, 1.72, 22.35], [4.44, 6.35, 24.53], [2.22, 4.66, 24.58], [2.21, 3.57, 27.01], [4.44, 1.63, 26.81], [2.22, 3.41, 39.44], [4.44, 5.01, 39.49], [4.44, 3.42, 37.43], [2.22, 5.01, 37.43], [2.22, 3.42, 35.3], [4.44, 5.02, 35.31], [4.44, 3.41, 33.18], [2.22, 5.01, 33.2], [2.22, 3.4, 31.04], [4.44, 4.99, 31.09], [4.44, 3.41, 28.99], [2.22, 5.07, 29.04], [2.22, 0.22, 39.44], [4.44, 1.82, 39.49], [4.44, 0.23, 37.43], [2.22, 1.82, 37.43], [2.22, 0.23, 35.3], [4.44, 1.82, 35.31], [4.44, 0.22, 33.2], [2.22, 1.83, 33.19], [2.22, 0.25, 31.1], [4.44, 1.82, 31.04], [4.44, 0.18, 29.09], [2.22, 1.76, 28.83]], "relaxed_positions_A": [[4.44, 5.94, 7.34], [2.22, 4.46, 6.59], [2.23, 3.25, 8.97], [0.0, 1.75, 9.03], [0.0, 0.0, 11.25], [2.22, 4.68, 11.25], [2.22, 3.19, 13.47], [0.0, 1.71, 13.47], [0.0, 0.0, 15.69], [2.22, 4.68, 15.69], [2.22, 3.19, 17.91], [0.0, 1.71, 17.91], [0.0, 0.0, 20.14], [2.22, 4.68, 20.14], [2.22, 3.19, 22.36], [4.44, 1.7, 22.37], [4.44, 6.36, 24.58], [2.22, 4.67, 24.59], [2.22, 3.54, 27.0], [4.44, 1.71, 26.81], [2.22, 3.41, 39.43], [4.44, 5.01, 39.48], [4.44, 3.42, 37.42], [2.22, 5.02, 37.42], [2.22, 3.42, 35.29], [4.44, 5.02, 35.3], [4.44, 3.41, 33.2], [2.22, 5.02, 33.19], [2.22, 3.41, 31.05], [4.44, 5.0, 31.08], [4.44, 3.48, 29.0], [2.22, 5.1, 28.96], [2.22, 0.22, 39.43], [4.44, 1.82, 39.48], [4.44, 0.23, 37.42], [2.22, 1.82, 37.42], [2.22, 0.23, 35.29], [4.44, 1.82, 35.3], [4.44, 0.24, 33.19], [2.22, 1.82, 33.18], [2.22, 0.25, 31.1], [4.44, 1.84, 31.03], [4.44, 0.16, 29.07], [2.22, 1.69, 28.84]], "largest_force_eV_per_A": 0.07}, "notes_on_the_results": {"warnings": ["r²SCAN inverts InGaSb₂'s bands, at least with spin–orbit coupling, so its shifts are those of its p and s levels at Γ, which were told apart once beforehand. Its edges are less sure for that.", "The Fermi level has reached r²SCAN's own conduction band, whose carriers hold it back, so the barriers are less sure. The edges are read just behind the relaxed atoms.", "A negative barrier's size isn't reliable, since the edges were corrected after the charge had settled, and the k-mesh misses the band's extremum. It means that there is little or no barrier, and that the other is about the gap."]}, "run_times": ["structure search with the learned potential PET-MAD and D3 (44 atoms): 66 s on 16 vCPUs (Intel Xeon).", "r²SCAN+rVV10 potentials and edges of a bulk crystal in our DFT code (4 atoms): 4 s on 16 vCPUs (AMD EPYC).", "HSE06 band edges of a bulk crystal in our DFT code (4 atoms): 6 s on 16 vCPUs (AMD EPYC).", "r²SCAN+rVV10 relaxation of a slab in our DFT code, 5 runs (20 to 44 atoms): 38 to 97 s each on 16 vCPUs (AMD EPYC, Intel Xeon).", "r²SCAN+rVV10 single point of a slab in our DFT code, 5 runs (20 to 44 atoms): 20 to 107 s each on 16 vCPUs (AMD EPYC)."]}